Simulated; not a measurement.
{"series": "Wet etching by H₃O⁺ (hydrolysis), with 3 further water molecules: Si–Cl, with H or SiH₃ on the centre", "what_changes": "the number of SiH₃ groups on the centre", "about": "These values are gathered from the members' own records, and the series may have further members that aren't given here. A pair of members is compared in the methods that have both. The methods disagree on it if two put it in opposite orders, each by more than any stated margin, and it's otherwise too close to tell if one is within that margin. Signs are counted likewise. A percentage is null where the mean size is within the margin. Agreement between methods doesn't show that they're right.", "quantities": [{"quantity": "the free-energy barrier at 25 °C, in kJ/mol, as the largest rise from the separate reactants, their complex or an intermediate", "methods_and_checks": ["Each cluster is a free molecule, whose name gives the bond that breaks after a dash, or as atoms 1 and 2 of its SMILES, and one step's rate isn't a film's etch rate. The functionals' values are def2-TZVPD single points by PySCF 2.15.1, in SMD water unless another continuum is named, on B3LYP-D4's structures, which a learned potential proposed, and with B3LYP-D4's vibrations. Any CCSD(T) is Psi4 1.11's DLPNO, with MP2's correction to the basis limit and ωB97M-V's solvation. The separate reactants are the cluster alone, and the etchant with its waters, each at 1 mol/L but for water, which is pure. Every method's barrier is along the path whose top is the lowest found by ωB97M-V, though it may start from a minimum beside that path, and every method's highest free energy is on that same path, which needn't be the lowest by the other methods. These calculations missed their check against measurements. ωB97M-V's barriers are 13 kJ/mol (17%) off on average for molecules in water, and order 49 of 53 clearly different pairs rightly, but its differences are about as far off as the measured ones are large. Against films' etch rates it's 27 kJ/mol (30%) off for Si, Ge and their compounds, and 44 (54%) too low for metals' oxides. It orders only 24 of 35 clear pairs of films rightly, and wrongly makes nitride faster than silica in dilute HF, and Ge slower than Si in H₂O₂.", "H₃O⁺ has to stay beside the bond, and one of its own few waters attacks, so its barrier is probably higher than in a bath. ", "Water's own path also runs in such a bath, so a barrier above water's doesn't mean that this etchant slows the step."], "members": [{"member": "SiH₃–Cl", "note": "Associative.", "PBE0-D3(BJ)": 60.3, "r²SCAN-D4": 55.3, "LC-ωPBE-D3(BJ)": 66.7, "CCSD(T)": 73.0, "ωB97M-V in C-PCM": 74.3}, {"member": "SiH₂(SiH₃)–Cl", "note": "Associative.", "PBE0-D3(BJ)": 64.8, "r²SCAN-D4": 59.8, "LC-ωPBE-D3(BJ)": 68.7, "CCSD(T)": 77.9, "ωB97M-V in C-PCM": 80.5}, {"member": "SiH(SiH₃)₂–Cl", "note": "Direct.", "PBE0-D3(BJ)": 107.9, "r²SCAN-D4": 105.4, "LC-ωPBE-D3(BJ)": 109.1, "CCSD(T)": 113.1, "ωB97M-V in C-PCM": 110.9}, {"member": "Si(SiH₃)₃–Cl", "note": "Associative.", "PBE0-D3(BJ)": 79.7, "r²SCAN-D4": 75.0, "LC-ωPBE-D3(BJ)": 81.1, "CCSD(T)": 92.9, "ωB97M-V in C-PCM": 94.3}]}, {"quantity": "the path's highest free energy above the separate reactants at 25 °C, in kJ/mol", "methods_and_checks": ["Each cluster is a free molecule, whose name gives the bond that breaks after a dash, or as atoms 1 and 2 of its SMILES, and one step's rate isn't a film's etch rate. The functionals' values are def2-TZVPD single points by PySCF 2.15.1, in SMD water unless another continuum is named, on B3LYP-D4's structures, which a learned potential proposed, and with B3LYP-D4's vibrations. Any CCSD(T) is Psi4 1.11's DLPNO, with MP2's correction to the basis limit and ωB97M-V's solvation. The separate reactants are the cluster alone, and the etchant with its waters, each at 1 mol/L but for water, which is pure. Every method's barrier is along the path whose top is the lowest found by ωB97M-V, though it may start from a minimum beside that path, and every method's highest free energy is on that same path, which needn't be the lowest by the other methods. These calculations missed their check against measurements. ωB97M-V's barriers are 13 kJ/mol (17%) off on average for molecules in water, and order 49 of 53 clearly different pairs rightly, but its differences are about as far off as the measured ones are large. Against films' etch rates it's 27 kJ/mol (30%) off for Si, Ge and their compounds, and 44 (54%) too low for metals' oxides. It orders only 24 of 35 clear pairs of films rightly, and wrongly makes nitride faster than silica in dilute HF, and Ge slower than Si in H₂O₂.", "H₃O⁺ has to stay beside the bond, and one of its own few waters attacks, so its barrier is probably higher than in a bath. ", "Water's own path also runs in such a bath, so a barrier above water's doesn't mean that this etchant slows the step."], "members": [{"member": "SiH₃–Cl", "PBE0-D3(BJ)": 60.3, "r²SCAN-D4": 55.3, "LC-ωPBE-D3(BJ)": 66.7, "CCSD(T)": 73.0, "ωB97M-V in C-PCM": 74.3}, {"member": "SiH₂(SiH₃)–Cl", "PBE0-D3(BJ)": 64.8, "r²SCAN-D4": 59.8, "LC-ωPBE-D3(BJ)": 68.7, "CCSD(T)": 77.9, "ωB97M-V in C-PCM": 80.5}, {"member": "SiH(SiH₃)₂–Cl", "PBE0-D3(BJ)": 107.9, "r²SCAN-D4": 105.4, "LC-ωPBE-D3(BJ)": 109.1, "CCSD(T)": 113.1, "ωB97M-V in C-PCM": 110.9}, {"member": "Si(SiH₃)₃–Cl", "PBE0-D3(BJ)": 79.7, "r²SCAN-D4": 75.0, "LC-ωPBE-D3(BJ)": 81.1, "CCSD(T)": 92.9, "ωB97M-V in C-PCM": 94.3}]}]}